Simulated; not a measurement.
{"series": "Ordered monolayers: R = octadecyl; Si(100)-(2×1), with one H on each dimer atom; 3.38 molecules per nm²", "what_changes": "the head", "about": "These values are gathered from the members' own records, and the series may have further members that aren't given here. A pair of members is compared in the methods that have both. The methods disagree on it if two put it in opposite orders, each by more than any stated margin, and it's otherwise too close to tell if one is within that margin. Signs are counted likewise. A percentage is null where the mean size is within the margin. Agreement between methods doesn't show that they're right.", "quantities": [{"quantity": "the energy of the equation, per molecule, in eV", "methods_and_checks": ["Plane-wave PAW DFT in VASP 6.6.1, at 0 K with no vibrations. rev-vdW-DF2 relaxed the structures, and r²SCAN+rVV10, optB88-vdW and BEEF-vdW are single points on those. These calculations missed our marks against measured monolayers, as their changes of work function are off by 69 to 87%, mostly too negative, and their energies are unchecked. A second, harder search of 55 random layers found a packing over 0.1 eV lower for 3 of them, by up to 0.3 eV (16%). It moved their changes of work function, which depend strongly on the packing, by about 0.14 eV (12%) on average, and by up to 1.6 eV."], "members": [{"member": "Si–H* + R–CH=CH₂ → Si–CH₂CH₂R*", "rev-vdW-DF2": -2.9, "r²SCAN+rVV10": -3.0, "optB88-vdW": -3.53, "BEEF-vdW": -2.11}, {"member": "Si–H* + R–C≡CH → Si–CH=CHR*", "rev-vdW-DF2": -3.48, "r²SCAN+rVV10": -3.59, "optB88-vdW": -4.11, "BEEF-vdW": -2.75}], "agreement": {"margin": 0.1, "all methods": {"on_each_member's_sign": {"agree": 2, "disagree": 0}, "on_each_pair's_order": {"agree": 1, "disagree": 0}}, "r²SCAN+rVV10 against rev-vdW-DF2": {"on_each_member's_sign": {"agree": 2, "disagree": 0}, "on_each_pair's_order": {"agree": 1, "disagree": 0}, "mean_difference": -0.105, "mean_absolute_difference_as_percent_of_the_mean_size": 3.3, "mean_absolute_difference_in_changes_between_members_as_percent_of_their_mean_size": 1.7}, "optB88-vdW against rev-vdW-DF2": {"on_each_member's_sign": {"agree": 2, "disagree": 0}, "on_each_pair's_order": {"agree": 1, "disagree": 0}, "mean_difference": -0.63, "mean_absolute_difference_as_percent_of_the_mean_size": 19.7, "mean_absolute_difference_in_changes_between_members_as_percent_of_their_mean_size": 0.0}, "BEEF-vdW against rev-vdW-DF2": {"on_each_member's_sign": {"agree": 2, "disagree": 0}, "on_each_pair's_order": {"agree": 1, "disagree": 0}, "mean_difference": 0.76, "mean_absolute_difference_as_percent_of_the_mean_size": 23.8, "mean_absolute_difference_in_changes_between_members_as_percent_of_their_mean_size": 10.3}}}, {"quantity": "the change of work function, in eV", "methods_and_checks": ["Plane-wave PAW DFT in VASP 6.6.1, at 0 K with no vibrations. rev-vdW-DF2 relaxed the structures, and r²SCAN+rVV10, optB88-vdW and BEEF-vdW are single points on those. These calculations missed our marks against measured monolayers, as their changes of work function are off by 69 to 87%, mostly too negative, and their energies are unchecked. A second, harder search of 55 random layers found a packing over 0.1 eV lower for 3 of them, by up to 0.3 eV (16%). It moved their changes of work function, which depend strongly on the packing, by about 0.14 eV (12%) on average, and by up to 1.6 eV."], "members": [{"member": "Si–H* + R–CH=CH₂ → Si–CH₂CH₂R*", "rev-vdW-DF2": -0.71, "r²SCAN+rVV10": -0.71, "optB88-vdW": -0.71, "BEEF-vdW": -0.71}, {"member": "Si–H* + R–C≡CH → Si–CH=CHR*", "rev-vdW-DF2": -0.86, "r²SCAN+rVV10": -0.87, "optB88-vdW": -0.85, "BEEF-vdW": -0.87}], "agreement": {"margin": 0.3, "all methods": {"on_each_member's_sign": {"agree": 2, "disagree": 0}, "on_each_pair's_order": {"agree": 0, "disagree": 0, "too_close_to_tell": 1}}, "r²SCAN+rVV10 against rev-vdW-DF2": {"on_each_member's_sign": {"agree": 2, "disagree": 0}, "on_each_pair's_order": {"agree": 0, "disagree": 0, "too_close_to_tell": 1}, "mean_difference": -0.005, "mean_absolute_difference_as_percent_of_the_mean_size": 0.6, "mean_absolute_difference_in_changes_between_members_as_percent_of_their_mean_size": null}, "optB88-vdW against rev-vdW-DF2": {"on_each_member's_sign": {"agree": 2, "disagree": 0}, "on_each_pair's_order": {"agree": 0, "disagree": 0, "too_close_to_tell": 1}, "mean_difference": 0.005, "mean_absolute_difference_as_percent_of_the_mean_size": 0.6, "mean_absolute_difference_in_changes_between_members_as_percent_of_their_mean_size": null}, "BEEF-vdW against rev-vdW-DF2": {"on_each_member's_sign": {"agree": 2, "disagree": 0}, "on_each_pair's_order": {"agree": 0, "disagree": 0, "too_close_to_tell": 1}, "mean_difference": -0.005, "mean_absolute_difference_as_percent_of_the_mean_size": 0.6, "mean_absolute_difference_in_changes_between_members_as_percent_of_their_mean_size": null}}}]}